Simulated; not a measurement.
{"title": "Ordered monolayers of R–SH (R = phenyl) on bare Re(0001)", "method": "Plane-wave PAW DFT in VASP 6.6.1, at 0 K with no vibrations. rev-vdW-DF2 relaxed the structures, and r²SCAN+rVV10, optB88-vdW and BEEF-vdW are single points on those. The three vdW-DFs use VASP's recommended PAW datasets at 500 eV, and r²SCAN+rVV10 harder ones at 600 eV. The single points have real-space projectors, a dipole correction and on a metal a finer mesh of k-points than the relaxations. Smearing is Gaussian, of 0.15 eV on a metal and otherwise 0.03, and energies are extrapolated to none. At each density, rigid molecules with extended chains were packed from random starts, the learned potential PET-MAD-S with D3 relaxed and varied the best of those, and DFT relaxed the lowest few. The free molecule is the lowest of up to four conformers, with its chain extended. A further search started with a ring lying flat on the face, and kept only layers whose every molecule is bound to it.", "known_errors": "This kind of calculation missed our marks against measured monolayers, each of which was compared at its measured density, or else at the one with the lowest energy per molecule. For 33 layers the change of work function was off by 0.5 to 0.6 eV (69 to 87%, by the functional), mostly too negative, which is about as poor as guessing one value. Only 8 of those were measured from a clean face, and there rev-vdW-DF2 was off by 0.4 eV (56%). The tilts of 22 were off by 23° (109%), mostly too large. The thicknesses of 13 were off by 18%, and the densities of 18 by 19%, both mostly too small. The energies are unchecked. A second, harder search of 55 random layers found a packing over 0.1 eV lower for 3 of them, by up to 0.3 eV (16%). It moved their changes of work function, which depend strongly on the packing, by about 0.14 eV (12%) on average, and by up to 1.6 eV. Finer k-points moved 16 layers' energies by at most 0.02 eV (0.3% on average). The layer is a perfect crystal with at most three molecules in its cell, on a flat face. So small a cell can space the heads unevenly, which overstates a layer's crowding. A real layer has disordered chains, domains and pinholes, and may rebuild the face, as thiolates do on Cu, Ag and Au by binding adatoms. The search started from the stated form of the head, with acidic protons free to move, so another form may be lower. No barrier to forming the layer, or to its falling apart, was calculated. The energies leave out the entropy that a gas loses on binding, and any solvent, so they don't by themselves say which density forms. ", "face": {"name": "bare Re(0001)", "made": "The slab was cut from the bulk crystal, with 4 atomic layers. The lowest 2 are held at the bulk's places. It keeps the lattice constants of r²SCAN+rVV10, and was relaxed again in each layer's own cell."}, "molecule": {"formula": "C₆H₆S", "smiles": "Sc1ccccc1", "R": "phenyl"}, "equation": "R–SH → RS* + ½ H₂", "notation": "* marks what is on the face, and a negative energy is downhill from the clean face and the gas. A tilt is from the face's normal, and the thickness runs from the clean face's highest atom to each molecule's highest, both other than H, and is averaged over the cell's molecules. The change of work function is that of the vacuum level over the face, against that under the slab.", "layers": [{"molecules_per_nm²": 5.08, "area_per_molecule_Å²": 19.7, "molecules_in_the_cell": 2, "k_points": "5×9", "energy_of_the_equation_per_molecule_eV": {"rev-vdW-DF2": -2.2, "r²SCAN+rVV10": -2.4, "optB88-vdW": -2.21, "BEEF-vdW": -1.69}, "energy_per_area_in_rev-vdW-DF2_eV_per_nm²": -11.2, "change_of_work_function_eV": {"rev-vdW-DF2": -2.05, "r²SCAN+rVV10": -2.13, "optB88-vdW": -1.98, "BEEF-vdW": -1.9}, "work_function_of_the_clean_slab_eV": {"rev-vdW-DF2": 5.28, "r²SCAN+rVV10": 5.17, "optB88-vdW": 5.26, "BEEF-vdW": 5.24}, "tilt_of_each_tail_degrees": [2, 3], "thickness_Å": 6.4, "each_molecule's_bonds_to_the_face_Å": ["S–Re 2.40, S–Re 2.40, S–Re 2.42", "S–Re 2.40, S–Re 2.40, S–Re 2.41"], "packings_relaxed_with_the_potential": 68, "DFT's_other_packings_above_it_eV_per_molecule": [0.01, 0.03]}, {"molecules_per_nm²": 4.36, "area_per_molecule_Å²": 22.9, "molecules_in_the_cell": 2, "k_points": "4×9", "energy_of_the_equation_per_molecule_eV": {"rev-vdW-DF2": -2.22, "r²SCAN+rVV10": -2.42, "optB88-vdW": -2.23, "BEEF-vdW": -1.74}, "energy_per_area_in_rev-vdW-DF2_eV_per_nm²": -9.7, "change_of_work_function_eV": {"rev-vdW-DF2": -1.72, "r²SCAN+rVV10": -1.79, "optB88-vdW": -1.65, "BEEF-vdW": -1.56}, "work_function_of_the_clean_slab_eV": {"rev-vdW-DF2": 5.28, "r²SCAN+rVV10": 5.17, "optB88-vdW": 5.26, "BEEF-vdW": 5.23}, "tilt_of_each_tail_degrees": [33, 25], "thickness_Å": 5.9, "each_molecule's_bonds_to_the_face_Å": ["S–Re 2.43, S–Re 2.43, S–Re 2.72", "S–Re 2.39, S–Re 2.43, S–Re 2.46"], "packings_relaxed_with_the_potential": 56, "DFT's_other_packings_above_it_eV_per_molecule": [0.0, 0.02]}, {"molecules_per_nm²": 3.81, "area_per_molecule_Å²": 26.2, "molecules_in_the_cell": 2, "k_points": "4×8", "energy_of_the_equation_per_molecule_eV": {"rev-vdW-DF2": -2.51, "r²SCAN+rVV10": -2.73, "optB88-vdW": -2.37, "BEEF-vdW": -1.74}, "energy_per_area_in_rev-vdW-DF2_eV_per_nm²": -9.6, "change_of_work_function_eV": {"rev-vdW-DF2": -1.66, "r²SCAN+rVV10": -1.73, "optB88-vdW": -1.59, "BEEF-vdW": -1.51}, "work_function_of_the_clean_slab_eV": {"rev-vdW-DF2": 5.28, "r²SCAN+rVV10": 5.18, "optB88-vdW": 5.25, "BEEF-vdW": 5.23}, "tilt_of_each_tail_degrees": [65, 39], "thickness_Å": 4.7, "each_molecule's_bonds_to_the_face_Å": ["C–Re 2.27, C–Re 2.35, S–Re 2.39, C–Re 2.44, S–Re 2.45, C–Re 2.53, C–Re 2.56, S–Re 2.63", "S–Re 2.42, S–Re 2.43, S–Re 2.82"], "packings_relaxed_with_the_potential": 70, "DFT's_other_packings_above_it_eV_per_molecule": [0.08, 0.09, 0.21], "doubts": ["Some of these results are doubtful; see the notes after them."], "notes_on_the_results": {"doubts": ["A ring has leant over, and binds the metal through its own carbons, so its values are unlike an upright layer's, which in BEEF-vdW is often the lower."]}}], "between_the_densities": {"molecules_per_nm²_with_the_lowest_energy_per_molecule": {"rev-vdW-DF2": 3.81, "r²SCAN+rVV10": 3.81, "optB88-vdW": 3.81, "BEEF-vdW": 4.36}, "one_density_is_within_0.05_eV_of_the_lowest_in_every_method": true, "energy_of_each_added_molecule_eV": {"from 3.81 to 4.36 per nm²": {"rev-vdW-DF2": -0.2, "r²SCAN+rVV10": -0.2, "optB88-vdW": -1.3, "BEEF-vdW": -1.8}, "from 4.36 to 5.08 per nm²": {"rev-vdW-DF2": -2.1, "r²SCAN+rVV10": -2.3, "optB88-vdW": -2.1, "BEEF-vdW": -1.4}}, "note": "An added molecule's energy is a small difference between two layers, which magnifies their errors several times."}, "structure_of_one_layer": {"molecules_per_nm²": 4.36, "cell_Å": [[-6.879, -7.149, 0.0], [4.127, -2.383, 0.0], [0.0, 0.0, 30.0]], "atoms_Å": ["Re -1.38 -5.56 1.00 held", "Re 0.00 -6.35 3.23 held", "Re -1.39 -5.56 5.51", "Re -0.05 -6.28 7.69", "Re -4.13 -5.56 1.00 held", "Re -2.75 -6.35 3.23 held", "Re -4.14 -5.55 5.59", "Re -2.76 -6.36 7.66", "Re 0.00 -3.18 1.00 held", "Re 1.38 -3.97 3.23 held", "Re -0.01 -3.16 5.56", "Re 1.35 -3.99 7.70", "Re -2.75 -3.18 1.00 held", "Re -1.38 -3.97 3.23 held", "Re -2.77 -3.18 5.49", "Re -1.41 -3.94 7.58", "Re 1.38 -0.79 1.00 held", "Re 2.75 -1.59 3.23 held", "Re 1.35 -0.79 5.54", "Re 2.78 -1.61 7.62", "Re 2.75 -3.18 1.00 held", "Re 0.00 -1.59 3.23 held", "Re 2.73 -3.18 5.54", "Re 0.03 -1.57 7.71", "Re -2.75 -7.94 1.00 held", "Re -5.50 -6.35 3.23 held", "Re -2.77 -7.93 5.53", "Re -5.55 -6.38 7.68", "S 1.19 -2.52 9.63", "C 0.21 -2.98 11.07", "C -1.16 -3.22 11.01", "C -1.88 -3.50 12.17", "C -1.21 -3.55 13.40", "C 0.16 -3.34 13.46", "C 0.88 -3.05 12.30", "H -1.70 -3.13 10.05", "H -2.95 -3.67 12.12", "H -1.78 -3.76 14.32", "H 0.69 -3.40 14.42", "H 1.96 -2.89 12.34", "S -4.12 -5.48 9.47", "C -4.93 -5.62 11.07", "C -4.94 -6.85 11.74", "C -5.54 -6.91 13.01", "C -6.10 -5.77 13.59", "C -6.07 -4.56 12.90", "C -5.49 -4.47 11.64", "H -4.49 -7.73 11.28", "H -5.55 -7.86 13.54", "H -6.56 -5.84 14.57", "H -6.52 -3.67 13.34", "H -5.46 -3.53 11.09"]}, "run_times": ["rev-vdW-DF2 relaxation of a molecule in VASP, with the learned potential PET-MAD-S choosing the steps (13 atoms): 258 s on 32 vCPUs (AMD EPYC).", "single points of a molecule in VASP, in rev-vdW-DF2, optB88-vdW, BEEF-vdW (13 atoms): 193 s on 32 vCPUs (AMD EPYC).", "single points of a molecule in VASP, in r²SCAN+rVV10 (13 atoms): 223 s on 32 vCPUs (AMD EPYC).", "rev-vdW-DF2 relaxation of a molecule in VASP, with the learned potential PET-MAD-S choosing the steps (2 atoms): 160 s on 8 vCPUs (AMD EPYC).", "single points of a molecule in VASP, in rev-vdW-DF2, optB88-vdW, BEEF-vdW (2 atoms): 206 s on 8 vCPUs (AMD EPYC).", "single points of a molecule in VASP, in r²SCAN+rVV10 (2 atoms): 183 s on 8 vCPUs (AMD EPYC).", "search over packings with the learned potential PET-MAD-S and D3, 6 runs (48 to 56 atoms): 202 to 475 s each on 32 vCPUs (AMD EPYC, Intel Xeon).", "rev-vdW-DF2 relaxation in VASP, with the learned potential PET-MAD-S choosing the steps, 10 runs (24 to 48 atoms): 820 to 3,524 s each on 16 vCPUs (AMD EPYC, Intel Xeon).", "single points in VASP, in rev-vdW-DF2, optB88-vdW, BEEF-vdW, 6 runs (24 to 48 atoms): 2,184 to 3,922 s each on 16 vCPUs (AMD EPYC, Intel Xeon).", "single points in VASP, in r²SCAN+rVV10, 6 runs (24 to 56 atoms): 2,086 to 3,665 s each on 32 vCPUs (AMD EPYC, Intel Xeon).", "single points in VASP, in rev-vdW-DF2, with spin (48 atoms): 1,094 s on 16 vCPUs (Intel Xeon).", "rev-vdW-DF2 relaxation in VASP, with the learned potential PET-MAD-S choosing the steps, 7 runs (52 to 56 atoms): 885 to 3,357 s each on 32 vCPUs (AMD EPYC, Intel Xeon).", "single points in VASP, in rev-vdW-DF2, optB88-vdW, BEEF-vdW, 2 runs (52 to 56 atoms): 2,892 to 5,041 s each on 32 vCPUs (Intel Xeon).", "single points in VASP, in rev-vdW-DF2, with spin, 2 runs (52 to 56 atoms): 851 to 884 s each on 32 vCPUs (Intel Xeon)."]}